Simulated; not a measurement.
{"series": "The cleavage of tetradymite crystals on (0 0 0 1)", "what_changes": "the crystal", "about": "These values are gathered from the members' own records, and the series may have further members that aren't given here. A pair of members is compared in the methods that have both. The methods disagree on it if two put it in opposite orders, each by more than any stated margin, and it's otherwise too close to tell if one is within that margin. Signs are counted likewise. A percentage is null where the mean size is within the margin. Agreement between methods doesn't show that they're right.", "quantities": [{"quantity": "the lowest relaxed work of separation, in J/m²", "methods_and_checks": ["The work of separation is the energy to part the crystal at a cut, per unit area, and so is the sum of the two new faces' energies. The rigid one moves the two sides apart with no atom relaxed, and the traction is its slope with the opening. r²SCAN+rVV10 relaxed a member in VASP 6.6.1 (a patched build), and any other functional is a single point on its structures, strained to its own lattice but for HSE06 and r²SCAN+rVV10. On the cases calculated so far, the main method missed its check against published measurements, most of them taken from abstracts or at second hand: Griffith's toughness was off by 31% (0.18 MPa√m) at the median of 37 measured planes of brittle crystals, and too low in 25, and the order was right in 92% of the pairs whose measurements differ by over 30%. The plane of lowest toughness was one that is seen to cleave most readily in 36 of 47 crystals. "], "members": [{"member": "Sb2Te3", "r2SCAN+rVV10": 0.322, "rev-vdW-DF2": 0.318, "optB88-vdW": 0.352}, {"member": "Bi2Se3", "r2SCAN+rVV10": 0.291, "rev-vdW-DF2": 0.267, "optB88-vdW": 0.319}, {"member": "Bi2Te3", "r2SCAN+rVV10": 0.298, "rev-vdW-DF2": 0.294, "optB88-vdW": 0.329}], "agreement": {"margin": 0.03, "all methods": {"on_each_member's_sign": {"agree": 3, "disagree": 0}, "on_each_pair's_order": {"agree": 1, "disagree": 0, "too_close_to_tell": 2}}, "rev-vdW-DF2 against r2SCAN+rVV10": {"on_each_member's_sign": {"agree": 3, "disagree": 0}, "on_each_pair's_order": {"agree": 1, "disagree": 0, "too_close_to_tell": 2}, "mean_difference": -0.0107, "mean_absolute_difference_as_percent_of_the_mean_size": 3.5, "mean_absolute_difference_in_changes_between_members_as_percent_of_their_mean_size": null}, "optB88-vdW against r2SCAN+rVV10": {"on_each_member's_sign": {"agree": 3, "disagree": 0}, "on_each_pair's_order": {"agree": 1, "disagree": 0, "too_close_to_tell": 2}, "mean_difference": 0.0297, "mean_absolute_difference_as_percent_of_the_mean_size": 9.8, "mean_absolute_difference_in_changes_between_members_as_percent_of_their_mean_size": null}}}, {"quantity": "the rigid work of separation, in J/m²", "methods_and_checks": ["The work of separation is the energy to part the crystal at a cut, per unit area, and so is the sum of the two new faces' energies. The rigid one moves the two sides apart with no atom relaxed, and the traction is its slope with the opening. r²SCAN+rVV10 relaxed a member in VASP 6.6.1 (a patched build), and any other functional is a single point on its structures, strained to its own lattice but for HSE06 and r²SCAN+rVV10. On the cases calculated so far, the main method missed its check against published measurements, most of them taken from abstracts or at second hand: Griffith's toughness was off by 31% (0.18 MPa√m) at the median of 37 measured planes of brittle crystals, and too low in 25, and the order was right in 92% of the pairs whose measurements differ by over 30%. The plane of lowest toughness was one that is seen to cleave most readily in 36 of 47 crystals. "], "members": [{"member": "Sb2Te3", "r2SCAN+rVV10": 0.323, "rev-vdW-DF2": 0.317, "optB88-vdW": 0.352}, {"member": "Bi2Se3", "r2SCAN+rVV10": 0.291, "rev-vdW-DF2": 0.267, "optB88-vdW": 0.319}, {"member": "Bi2Te3", "r2SCAN+rVV10": 0.299, "rev-vdW-DF2": 0.293, "optB88-vdW": 0.329}], "agreement": {"margin": 0.03, "all methods": {"on_each_member's_sign": {"agree": 3, "disagree": 0}, "on_each_pair's_order": {"agree": 1, "disagree": 0, "too_close_to_tell": 2}}, "rev-vdW-DF2 against r2SCAN+rVV10": {"on_each_member's_sign": {"agree": 3, "disagree": 0}, "on_each_pair's_order": {"agree": 1, "disagree": 0, "too_close_to_tell": 2}, "mean_difference": -0.012, "mean_absolute_difference_as_percent_of_the_mean_size": 3.9, "mean_absolute_difference_in_changes_between_members_as_percent_of_their_mean_size": null}, "optB88-vdW against r2SCAN+rVV10": {"on_each_member's_sign": {"agree": 3, "disagree": 0}, "on_each_pair's_order": {"agree": 1, "disagree": 0, "too_close_to_tell": 2}, "mean_difference": 0.029, "mean_absolute_difference_as_percent_of_the_mean_size": 9.5, "mean_absolute_difference_in_changes_between_members_as_percent_of_their_mean_size": null}}}, {"quantity": "the peak of the rigid traction, in GPa", "methods_and_checks": ["The work of separation is the energy to part the crystal at a cut, per unit area, and so is the sum of the two new faces' energies. The rigid one moves the two sides apart with no atom relaxed, and the traction is its slope with the opening. r²SCAN+rVV10 relaxed a member in VASP 6.6.1 (a patched build), and any other functional is a single point on its structures, strained to its own lattice but for HSE06 and r²SCAN+rVV10. On the cases calculated so far, the main method missed its check against published measurements, most of them taken from abstracts or at second hand: Griffith's toughness was off by 31% (0.18 MPa√m) at the median of 37 measured planes of brittle crystals, and too low in 25, and the order was right in 92% of the pairs whose measurements differ by over 30%. The plane of lowest toughness was one that is seen to cleave most readily in 36 of 47 crystals. "], "members": [{"member": "Sb2Te3", "r2SCAN+rVV10": 1.31, "rev-vdW-DF2": 1.27, "optB88-vdW": 1.29}, {"member": "Bi2Se3", "r2SCAN+rVV10": 1.27, "rev-vdW-DF2": 1.28, "optB88-vdW": 1.33}, {"member": "Bi2Te3", "r2SCAN+rVV10": 1.21, "rev-vdW-DF2": 1.21, "optB88-vdW": 1.24}], "agreement": {"margin": 0.3, "all methods": {"on_each_member's_sign": {"agree": 3, "disagree": 0}, "on_each_pair's_order": {"agree": 0, "disagree": 0, "too_close_to_tell": 3}}, "rev-vdW-DF2 against r2SCAN+rVV10": {"on_each_member's_sign": {"agree": 3, "disagree": 0}, "on_each_pair's_order": {"agree": 0, "disagree": 0, "too_close_to_tell": 3}, "mean_difference": -0.01, "mean_absolute_difference_as_percent_of_the_mean_size": 1.3, "mean_absolute_difference_in_changes_between_members_as_percent_of_their_mean_size": null}, "optB88-vdW against r2SCAN+rVV10": {"on_each_member's_sign": {"agree": 3, "disagree": 0}, "on_each_pair's_order": {"agree": 0, "disagree": 0, "too_close_to_tell": 3}, "mean_difference": 0.0233, "mean_absolute_difference_as_percent_of_the_mean_size": 2.9, "mean_absolute_difference_in_changes_between_members_as_percent_of_their_mean_size": null}}}, {"quantity": "Griffith's toughness at its least, in MPa√m", "methods_and_checks": ["The work of separation is the energy to part the crystal at a cut, per unit area, and so is the sum of the two new faces' energies. The rigid one moves the two sides apart with no atom relaxed, and the traction is its slope with the opening. r²SCAN+rVV10 relaxed a member in VASP 6.6.1 (a patched build), and any other functional is a single point on its structures, strained to its own lattice but for HSE06 and r²SCAN+rVV10. On the cases calculated so far, the main method missed its check against published measurements, most of them taken from abstracts or at second hand: Griffith's toughness was off by 31% (0.18 MPa√m) at the median of 37 measured planes of brittle crystals, and too low in 25, and the order was right in 92% of the pairs whose measurements differ by over 30%. The plane of lowest toughness was one that is seen to cleave most readily in 36 of 47 crystals. "], "members": [{"member": "Sb2Te3", "r2SCAN+rVV10": 0.107}, {"member": "Bi2Se3", "r2SCAN+rVV10": 0.104}, {"member": "Bi2Te3", "r2SCAN+rVV10": 0.101}]}]}